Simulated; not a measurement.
{"formula": "Y4Cu3O4S4", "space_group": "I-42m", "property": "magnetic ground state among collinear orders", "method": {"name": "r²SCAN", "program": "dft", "known_error": "On metals with no moment on V to Ni or in an f shell in our tests, it told rightly whether a magnet has a net moment or is an antiferromagnet in 4 of 7, gave moments to 7 of 18 that have no magnetic order, and made weak magnets' moments several times too large. Its competing phases and elements may have used any of our builds. Put on one zero, their energies agreed within 0.13 meV per atom in nine of ten, but about one magnetic run in fifty ended in another state."}, "values": {"magnetic_order": "none", "kind_of_order_is_decided_in_this_method": true, "net_moment_μB_per_formula_unit": 0.0}, "structure": {"cell": {"a": 5.374, "c": 16.507}, "sites": [["Y", "8i", 0.2475, 0.2475, 0.1809], ["Cu", "2a", 0, 0, 0], ["Cu", "4c", 0, 0.5, 0], ["O", "4d", 0, 0.5, 0.25], ["O", "4e", 0, 0, 0.2519], ["S", "8i", 0.2508, 0.2508, 0.4164]], "relaxed_in": "r²SCAN", "starting_structure": "a guess, made by putting other elements into another crystal's structure, and relaxing or resizing it with learned potentials"}, "ground_state": {"method": "r²SCAN", "program": "dft", "energy_above_hull_meV_per_atom": 64}, "notes_on_the_results": {"notes": ["No lower state came from starting with parallel spins."]}}